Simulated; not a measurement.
{"property": "ideal strength in uniaxial strain", "host": "GeTe", "host_structure": "polar rhombohedral", "load": "uniaxial strain normal to (0 0 0 1)", "series": ["Ideal strengths of polar rhombohedral GeTe", "The ideal strength of polar rhombohedral crystals in uniaxial strain normal to (0 0 0 1)"], "definition": "The crystal is stretched along z, the normal to (0 0 0 1), with that plane's lattice held, as in a film on a rigid substrate. Its atoms relax, and its planes may slide. The x axis is along [2 -1 -1 0]. The ideal strength is the first peak of the true stress against the engineering strain, along a path that keeps the cell's periodicity and the symmetry that the load leaves. It is an upper bound for a crystal with no defects, and real ones usually fail far below it.", "method": "r²SCAN, PBEsol and RPBE each relaxed the crystal and followed its own path, in VASP 6.6.1 (a patched build), in a cell of 2 atoms with 5,832 k-points and Gaussian smearing of 0.1 eV. All values are from plane waves to 600 eV and the PAW datasets Ge_d_GW and Te (but Te_GW in HSE06). Stresses were corrected for the basis's Pulay stress. An optimiser of ours relaxed whatever the load's symmetry leaves free, until what was left should change the stress by about 1% or 0.02 GPa, though a point, even the peak, can be some 6% high where the crystal is about to give way. The highest point was then nudged, within that symmetry, and relaxed again more tightly. A fall of under 2% or 0.03 GPa isn't counted as a peak. The peak is the highest calculated point, so its strain can be off by half a step, and its stress can be about 2% low. HSE06 is a single point at r²SCAN's peak, on 125 k-points. Its stress is the slope of its energy along that path, with r²SCAN's change to the finer mesh added, so it only estimates its own peak. The runs had no spin. r²SCAN's path was tested near its highest stress, and further back if it was unstable there. The test took the phonons by finite displacements (Phonopy), at the 16 wavevectors of a supercell of 32 atoms with 54 k-points, and long waves in every direction from the elastic constants under that stress. It misses instabilities at other wavevectors, and any that has healed by that strain. Wavevectors are in the conventional cell's reciprocal vectors. Gaps are those on the k-mesh. There is no spin–orbit coupling, zero-point motion or temperature.", "known_errors": "Values of this sort haven't been checked against measurements. In a sample of cases, a finer k-mesh with less smearing moved most peaks by under 1%, but several metals' by up to 7%. Where a curve pauses, the mesh can also decide whether that pause counts as the first peak, and so change the value severalfold. Single points in a second code, our DFT code, on the same structures gave most peak stresses within 2%, and all over 1 GPa within 6%. Where PBEsol's peak was estimated in the same way as HSE06's, as a test, it missed that functional's own by 1% at the median, but by over 10% in a few cases.", "doubts": ["Some of these results are doubtful; see the notes after them."], "peak_stress_GPa": {"r2SCAN": 1.71, "PBEsol": 3.7, "RPBE": 0.88, "HSE06": 2.05}, "agreement": "The methods span 2.82 GPa, or 135% of their mean size.", "strain_at_the_peak_percent": {"r2SCAN": 13.5, "PBEsol": 18.0, "RPBE": 9.0}, "how_the_path_ends": {"r2SCAN, PBEsol and RPBE": "The stress passes through a smooth peak."}, "earlier_instability": "In r²SCAN no tested phonon or long wave is clearly unstable at a strain of 13.5%, where the stress is 100% of its highest.", "peak_stress_over_modulus_under_this_load_r2SCAN": 0.056, "unstrained_crystal": {"space_group": "R3m (160)", "conventional_cell_to_which_the_indices_refer": {"r2SCAN": {"a_ang": 4.19, "c_ang": 11.051, "gamma": 120.0}, "PBEsol": {"a_ang": 4.164, "c_ang": 10.444, "gamma": 120.0}, "RPBE": {"a_ang": 4.261, "c_ang": 11.35, "gamma": 120.0}}, "modulus_under_this_load_from_the_elastic_constants_r2SCAN_GPa": 30, "the_same_from_a_parabola_through_the_path's_first_three_points_r2SCAN_GPa": 32, "structure_r2SCAN": {"cell_ang": [[2.095, 1.209, 3.684], [-2.095, 1.209, 3.684], [0.0, -2.419, 3.684]], "atoms_ang": ["Ge 0.000 0.000 2.564", "Te 0.000 0.000 8.487"]}}, "path_r2SCAN": {"columns": ["strain_percent", "stress_GPa", "energy_meV_per_atom", "volume_change_percent", "the_Ge–Te_bond_that_stretches_most_ang", "gap_eV"], "rows": ["0.0 | -0.01 | 0.0 | 0.0 | 3.297 | 0.59", "1.2 | 0.35 | 0.4 | 1.2 | 3.327 | 0.59", "3.0 | 0.76 | 2.2 | 3.0 | 3.374 | 0.6", "6.0 | 1.25 | 7.6 | 6.0 | 3.453 | 0.6", "9.0 | 1.54 | 14.9 | 9.0 | 3.533 | 0.56", "12.0 | 1.64 | 23.4 | 12.0 | 3.615 | 0.53", "13.5 | 1.71 | 27.8 | 13.5 | 3.655 | 0.52", "15.0 | 1.7 | 32.4 | 15.0 | 3.698 | 0.51", "18.0 | 1.71 | 41.6 | 18.0 | 3.78 | 0.49", "21.0 | 1.69 | 50.6 | 21.0 | 3.863 | 0.48", "24.0 | 1.63 | 59.5 | 24.0 | 3.949 | 0.5"]}, "tests_of_stability_r2SCAN": {"columns": ["strain_percent", "lowest_phonon", "stiffness_of_the_softest_long_wave_GPa"], "rows": ["13.5 | 0.85 THz at q = (0, 0.25, -1) | 0.1"]}, "path_PBEsol_strain_percent_and_stress_GPa": "0.0 0.0; 1.2 0.63; 3.0 1.46; 6.0 2.47; 9.0 3.12; 12.0 3.47; 13.5 3.62; 15.0 3.69; 18.0 3.7; 21.0 3.6", "path_RPBE_strain_percent_and_stress_GPa": "0.0 0.0; 1.2 0.21; 3.0 0.46; 6.0 0.78; 6.8 0.79; 7.5 0.82; 9.0 0.88; 10.3 0.87; 12.0 0.87; 15.0 0.81", "at_the_highest_stress_r2SCAN": {"space_group": "R3m (160)", "stresses_xx_yy_zz_yz_xz_xy_GPa_tension_positive": [1.71, 1.71, 1.71, 0.0, 0.0, 0.0], "bonds_in_the_cell_with_their_lengths_unstrained_and_here_ang": ["3 Ge–Te: 3.30 to 3.66", "3 Ge–Te: 2.82 to 2.82"], "structure": {"cell_ang": [[2.095, 1.209, 4.181], [-2.095, 1.209, 4.181], [0.0, -2.419, 4.181]], "atoms_ang": ["Ge 0.000 0.000 2.811", "Te 0.000 0.000 9.732"]}}, "gaps_there_on_HSE06's_mesh_eV": {"HSE06": 0.94, "r2SCAN": 0.74}, "notes_on_the_results": {"doubts": ["HSE06's estimate is rough, since on its coarser k-mesh the same estimate of r²SCAN's own stress is 15% off.", "The functionals peak at very different strains, so they may not fail in the same way."]}, "run_times": ["r²SCAN relaxation of the crystal, in VASP (2 atoms): 570 s on 16 vCPUs (AMD EPYC).", "r²SCAN relaxations along the path, in VASP, 2 runs (2 atoms): 274 to 1,278 s each on 16 vCPUs (AMD EPYC).", "HSE06 single point at the peak, in VASP (2 atoms): 301 s on 32 vCPUs (AMD EPYC).", "r²SCAN single point at the peak, in VASP (2 atoms): 16 s on 16 vCPUs (AMD EPYC).", "r²SCAN phonons and stiffness of the unstrained crystal, in VASP (32 atoms): 3,924 s on 32 vCPUs (AMD EPYC).", "r²SCAN phonons and stiffness of the strained crystal, in VASP (32 atoms): 4,725 s on 32 vCPUs (AMD EPYC).", "PBEsol relaxation of the crystal, in VASP (2 atoms): 159 s on 16 vCPUs (AMD EPYC).", "PBEsol relaxations along the path, in VASP (2 atoms): 389 s on 16 vCPUs (Intel Xeon).", "RPBE relaxation of the crystal, in VASP (2 atoms): 196 s on 16 vCPUs (AMD EPYC).", "RPBE relaxations along the path, in VASP (2 atoms): 378 s on 16 vCPUs (Intel Xeon)."]}